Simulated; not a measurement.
{"property": "nucleation of a metal on a surface: a small cluster", "metal": "Co", "atoms": 2, "substrate": "β-Si₃N₄(0001) with 6.0 Si–H and 6.0 NH per nm²", "series": ["Co clusters on β-Si₃N₄(0001) with 6.0 Si–H and 6.0 NH per nm², by the number of atoms", "Clusters of 2 atoms on β-Si₃N₄(0001) with 6.0 Si–H and 6.0 NH per nm², by the metal", "Clusters of 2 Co atoms, by the substrate"], "slab": "The slab was cut from the bulk crystal, with five atomic planes. Its lowest layers are held at the bulk's places, and their cut bonds are capped with H. Its top was annealed with the learned potential PET-MAD-S 1.6, and r²SCAN+rVV10 then chose among several forms. Its cell has 141 atoms. The crystal's own narrow channels run straight through the slab, to its held back.", "method": "Plane-wave PAW DFT, with a dipole correction, a 2×2 k-mesh and 0.03 eV of Gaussian smearing, from which the energies are extrapolated to none. r²SCAN+rVV10 (cutoff 510 eV) chose the structures. PBEsol (510 eV) and rev-vdW-DF2 (510 eV) relaxed those again wherever they give a value, with no wider search. All are on r²SCAN+rVV10's lattice. HSE06+D3(BJ) (510 eV) gives single points on r²SCAN+rVV10's structures. In the DFT code each final energy had a search for lower electronic states with collinear spins, which doesn't try every magnetic order. There is no spin–orbit, zero-point or thermal term, and no vibrations were calculated. The free atom is in each method's lowest state, which needn't be the real atom's.", "search": "The learned potentials PET-MAD-S v1.6.0 and PET-OMat-S v1.0.0 (with D3) and a third one relaxed 430 random, grown and altered starts, and any that split or came within 4.3 Å of its periodic image was dropped. r²SCAN+rVV10 at 450 eV on a 1×1 k-mesh shifted off Γ began to relax 8 of their low structures, and went on with 3, of which 1 had the full settings. A potential also chose some of the relaxations' steps, but every structure here ends on DFT's own forces (at most 0.06 eV/Å, or 0.08 in the other relaxed methods).", "definitions": "On the learned potentials most of this metal's clusters break bonds of this surface, so flat and heaped ones aren't compared. The energies are of the lowest structure that was met by relaxing clusters onto the surface, and include any reaction, so the binding against free atoms is only a lower bound. A positive binding is a gain.", "known_errors": "This method missed our own marks against measurements. In r²SCAN+rVV10, dimers' binding on metals had a median error of 47% (0.09 eV; always guessing the measured median gives 34%), too strong in 6 of 14, with the right sign in 10 of 11 changes over 0.1 eV. Lone atoms' binding, nearly all on metals, had a median error of 26% (0.53 eV; always guessing the measured median gives 15%), too strong in 21 of 26, with the right sign in 48 of 62 changes over 0.1 eV. Whether the flat cluster of six is the lower gave the observed wetting in 50 of 59 pairs, and wrongly said 'wets' in 9 and 'does not wet' in 0, while guessing that metals alone are wetted gets 50. No nitride, silica or passivated face was among these. A search of twice the effort from another seed, on 5 random pairs of this sort, ended over 0.1 eV lower for 3 of 10 structures and as much higher for 1 (by at most 0.6 eV, or 4% of that one's binding against free atoms).", "doubts": ["Some of these results are doubtful; see the notes after them."], "energies_eV": {"binding per atom, against lone adatoms": {"r²SCAN+rVV10": 0.61, "PBEsol": 0.87, "rev-vdW-DF2": 0.72, "HSE06+D3(BJ)": 0.37}, "energy per atom over the bulk metal": {"r²SCAN+rVV10": 2.5, "PBEsol": 2.31, "rev-vdW-DF2": 2.34}, "binding per atom, against free atoms": {"r²SCAN+rVV10": 2.39, "PBEsol": 3.51, "rev-vdW-DF2": 2.83, "HSE06+D3(BJ)": 1.51}}, "agreement_on_the_sign": {"binding per atom, against lone adatoms": "all 4 methods agree"}, "structures_in_r²SCAN+rVV10": {"surface_cell_ang": [[13.16, 0.0], [-6.58, 11.4]], "lowest": {"shape": "a line", "distances_between_neighbours_ang": [2.21], "each_atom's_nearest_in_the_slab_ang": ["H 1.59, N 2.00, Si 2.20", "H 1.53, H 1.74, N 2.00, Si 2.24"], "heights_over_the_clean_slab's_highest_atom_but_H_ang": [1.14, 1.15], "slab_bonds_parted": {"H–Si": 2}, "largest_move_of_a_slab_atom_but_H_ang": 0.21, "bader_charge_e": 0.42, "atoms'_Hirshfeld_moments_muB": [0.9, 1.3], "moment_of_the_cell_muB": 2.0, "highest_filled_and_lowest_empty_level_on_the_mesh_from_the_vacuum_eV": [-3.81, -2.61], "binding_within_the_cluster_lifted_off_and_frozen_eV": 2.0, "binding_of_that_frozen_cluster_to_the_slab_eV": 2.78, "distance_to_its_periodic_image_ang": 11.2, "atoms_from_its_middle_ang": ["Co 1.01 -0.45 -0.01", "Co -1.01 0.45 0.01"], "nearest_slab_atoms_ang": ["H -2.22 -0.27 0.60", "H 0.23 0.24 1.20", "N -0.48 1.83 -1.33", "N 1.98 -1.68 -1.25", "Si 1.25 1.38 -1.21", "Si -2.69 -0.41 -1.21", "H -0.70 2.69 -0.84", "H 2.84 -1.88 -0.74", "H 0.04 -3.04 -0.11", "Si 0.93 -3.12 -1.30", "N 1.72 0.69 -2.77", "N -2.36 0.33 -2.79", "Si -1.42 1.75 -2.79", "N -2.24 -2.08 -1.37", "Si 2.48 -0.84 -2.75", "H -2.03 -2.53 -0.50"]}}, "states_in_HSE06+D3(BJ)": {"lowest": {"moment_of_the_cell_muB": 2.0, "highest_filled_and_lowest_empty_level_on_the_mesh_from_the_vacuum_eV": [-4.17, -2.04]}, "clean slab": {"band_edges_from_the_vacuum_on_a_3x3_mesh_through_Gamma_eV": [-5.73, -0.74]}}, "lone_adatom": {"binding_against_the_free_atom_eV": {"r²SCAN+rVV10": 1.78, "PBEsol": 2.64, "rev-vdW-DF2": 2.11, "HSE06+D3(BJ)": 1.14}, "in_r²SCAN+rVV10": {"each_atom's_nearest_in_the_slab_ang": ["H 1.51, N 2.03, Si 2.13"], "heights_over_the_clean_slab's_highest_atom_but_H_ang": [1.24], "slab_bonds_parted": {"H–Si": 1}, "largest_move_of_a_slab_atom_but_H_ang": 0.12, "bader_charge_e": -0.05, "atoms'_Hirshfeld_moments_muB": [1.2], "moment_of_the_cell_muB": 1.0, "highest_filled_and_lowest_empty_level_on_the_mesh_from_the_vacuum_eV": [-4.08, -2.06]}}, "free_atom's_unpaired_electrons": {"r²SCAN+rVV10": 3.0, "PBEsol": 3.0, "rev-vdW-DF2": 3.0, "HSE06+D3(BJ)": 3.0}, "bulk_metal_cohesive_energy_eV": {"r²SCAN+rVV10": 4.89, "PBEsol": 5.82, "rev-vdW-DF2": 5.17}, "fcc_Co_over_the_hcp_that_is_the_reference_eV": {"r²SCAN+rVV10": -0.04, "PBEsol": 0.02, "rev-vdW-DF2": 0.02}, "clean_slab_in_r²SCAN+rVV10": {"band_edges_from_the_vacuum_on_a_3x3_mesh_through_Gamma_eV": [-5.17, -0.59]}, "notes_on_the_results": {"doubts": ["On the learned potentials, bonds of the slab parted under 56% of the clusters of four that were let down on it. Such structures are many, so a lower one may well have been missed, for the lone adatom too."]}, "run_times": ["relaxations with a learned potential, and not DFT, 3 runs (142 to 143 atoms): 8 to 14 s each on one shared H100.", "search for a cluster's structures on the learned potential PET-MAD-S v1.6.0, 2 runs (142 to 143 atoms): 843 to 2,304 s each on 8 vCPUs (AMD EPYC).", "search for a cluster's structures on the learned potential PET-OMat-S v1.0.0, 2 runs (142 to 143 atoms): 579 to 989 s each on 8 vCPUs (AMD EPYC).", "r²SCAN+rVV10 points of a first look at a cluster, in the DFT code, 11 runs (142 to 143 atoms): 13 to 26 s each on one H100.", "r²SCAN+rVV10 points of a first look at a cluster (first steps chosen on PET-MAD-S v1.6.0, corrected to them), in the DFT code, 2 runs (142 to 143 atoms): 23 to 61 s each on one H100.", "r²SCAN+rVV10 points of a first look at a cluster (first steps chosen on PET-OMat-S v1.0.0, corrected to them), in the DFT code, 3 runs (142 to 143 atoms): 20 to 45 s each on one H100.", "r²SCAN+rVV10 points that relax a cluster (first steps chosen on PET-MAD-S v1.6.0, corrected to them), in the DFT code (143 atoms): 47 s on one H100.", "r²SCAN+rVV10 points that relax a cluster (first steps chosen on PET-OMat-S v1.0.0, corrected to them), in the DFT code, 2 runs (143 atoms): 25 to 40 s each on one H100.", "r²SCAN+rVV10 points that relax a cluster, with the search for lower states (first steps chosen on PET-MAD-S v1.6.0, corrected to them), in the DFT code (143 atoms): 61 s on one H100.", "PBEsol points that relax a cluster, with the search for lower states (first steps chosen on PET-MAD-S v1.6.0, corrected to them), in the DFT code (143 atoms): 55 s on one H100.", "rev-vdW-DF2 points that relax a cluster, with the search for lower states (first steps chosen on PET-MAD-S v1.6.0, corrected to them), in the DFT code (143 atoms): 55 s on one H100.", "HSE06+D3(BJ) single point of a cluster on its slab, with the search for lower states, in the DFT code, 2 runs (142 to 143 atoms): 96 to 117 s each on one H100.", "r²SCAN+rVV10 single points of a cluster lifted off its slab, with the search for lower states, in the DFT code (2 atoms): 23 s on one H100.", "r²SCAN+rVV10 relaxation of a clean slab (141 atoms): 201 s on 16 vCPUs (Intel Xeon).", "test of whether clusters break a slab's bonds, on the learned potential PET-MAD-S v1.6.0 (145 atoms): 607 s on 4 vCPUs (AMD EPYC).", "test of whether clusters break a slab's bonds, on the learned potential PET-OMat-S v1.0.0 (145 atoms): 353 s on 4 vCPUs (AMD EPYC).", "drawing of a cluster's random starts, 5 runs (142 to 144 atoms): 3 to 4 s each on 4 vCPUs (AMD EPYC).", "r²SCAN+rVV10 points that relax a cluster, in the DFT code, 2 runs (142 atoms): 51 to 77 s each on one H100.", "r²SCAN+rVV10 points that relax a cluster, with the search for lower states, in the DFT code (142 atoms): 41 s on one H100.", "PBEsol relaxation of a clean slab, 2 runs (141 atoms): 36 to 165 s each on 16 vCPUs (Intel Xeon, Intel Xeon 6975P-C).", "PBEsol points that relax a cluster, with the search for lower states, in the DFT code (142 atoms): 50 s on one H100.", "rev-vdW-DF2 relaxation of a clean slab, 2 runs (141 atoms): 58 to 179 s each on 16 vCPUs (Intel Xeon, Intel Xeon 6975P-C).", "rev-vdW-DF2 points that relax a cluster, with the search for lower states, in the DFT code (142 atoms): 36 s on one H100.", "r²SCAN+rVV10 single point of a clean slab, with the search for lower states, in the DFT code (141 atoms): 161 s on 16 vCPUs (AMD EPYC).", "r²SCAN+rVV10 states of a free atom in the DFT code (1 atoms): 152 s on 8 vCPUs (AMD EPYC).", "r²SCAN+rVV10 relaxation of a bulk metal in the DFT code, 2 runs (1 to 2 atoms): 13 to 14 s each on 8 vCPUs (AMD EPYC).", "r²SCAN+rVV10 single point of a clean slab, for its band edges, in the DFT code (141 atoms): 15 s on 32 vCPUs (AMD EPYC).", "PBEsol single point of a clean slab, with the search for lower states, in the DFT code (141 atoms): 140 s on 16 vCPUs (AMD EPYC 9755).", "PBEsol states of a free atom in the DFT code (1 atoms): 52 s on 8 vCPUs (AMD EPYC).", "PBEsol relaxation of a bulk metal in the DFT code, 2 runs (1 to 2 atoms): 7 to 13 s each on 8 vCPUs (AMD EPYC).", "rev-vdW-DF2 single point of a clean slab, with the search for lower states, in the DFT code (141 atoms): 79 s on 16 vCPUs (AMD EPYC).", "rev-vdW-DF2 states of a free atom in the DFT code (1 atoms): 67 s on 8 vCPUs (AMD EPYC).", "rev-vdW-DF2 relaxation of a bulk metal in the DFT code, 2 runs (1 to 2 atoms): 10 to 15 s each on 8 vCPUs (AMD EPYC).", "HSE06+D3(BJ) single point of a clean slab, with the search for lower states, in the DFT code (141 atoms): 1,801 s on 32 vCPUs (AMD EPYC 9755).", "HSE06+D3(BJ) states of a free atom in the DFT code (1 atoms): 136 s on 8 vCPUs (AMD EPYC).", "HSE06+D3(BJ) single point of a clean slab, for its band edges, in the DFT code (141 atoms): 171 s on 32 vCPUs (AMD EPYC 9755)."]}